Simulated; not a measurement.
{"material": "P-3m1 SiTe₂(10-10) on I-42m Cu₂CdGeTe₄(110)", "family": "metals on semiconductors and insulators", "design": {"substrate": "Cu2CdGeTe4", "film": "SiTe2", "fit": 1}, "method": "One abrupt interface between two stoichiometric slabs in vacuum, at 0 K, with the film strained to the substrate. Indices are on the axes of each space group's standard setting. Each crystal was relaxed beforehand in r²SCAN+rVV10 in VASP. The learned potential PET-MAD ranked its faces and endings, and with D3 chose the arrangement, and but for magnetic metals and some other magnets set the film's thinning and inner displacements and each slab's far face, which DFT holds as they are. r²SCAN+rVV10 in our DFT code (PAW, 480 eV, dipole correction) relaxed up to 6 Å on each side of the interface, and the same atoms of each slab alone, for up to three pairs of endings. The values are those of the pair with the highest work of separation less the cost of its two cuts, which is the potential's less what the bare slabs gain in DFT. Band edges are those of the unstrained bulk crystals in HSE06, plus any spin–orbit shift from r²SCAN in VASP, lined up by the atoms' potentials in each slab's middle, and followed to the interface along any field there.", "check_against_measurements": {"summary": "The barriers were compared with published measurements on 249 pairs, whatever face was measured and with a pair's two barriers related by its measured gap, and were 0.45 eV off for electrons and 0.53 for holes (root mean square), with the largest misses on wide gaps. Their differences between two substrates under one metal beat predicting none, though for electrons only narrowly without the gaps of over 5 eV, but those between two metals on one substrate didn't: they were 0.44 eV off against 0.38, though 70% of those measured at 0.2 eV or more had the right sign. The works were compared with those of 62 pairs, mostly from liquid drops on ceramics or glass and then raised by 28% (the median by which the solid metals' calculated surface energies exceed their liquids' measured surface tensions), and were 0.76 J/m² too high on average, most of all on nitrides, SiC and diamond, and their differences were worse than predicting none (1.04 against 0.54 J/m²). The dipole is unchecked. Where two metals' barriers were calculated to differ by 0.65 eV or more, the measured difference was typically a third of that, so a ranking of metals is the calculation's, and may not hold in real contacts. The 25 electron barriers that were calculated at 0.6 eV or less, with 1.5 eV or more for holes, were 0.5 eV too low on average. About a fifth of the library was added after this comparison: most of its magnets, ordered alloys and semimetals, every crystal of over 24 atoms, and those with Pr, Nd or a noble gas. Eleven electron barriers with those metals, seven of them Cr's, were then 0.77 eV off, or 0.43 without Cr on BN, which was 2.2 eV too low. Three more were stopped unfinished.", "properties": {"electron barrier": {"bar": "missed, with an error in a change of substrate of 0.63 eV, against a bar of 0.40 and 1.31 for predicting no change", "least_change_taken_as_resolved": "0.65 eV"}, "hole barrier": {"bar": "missed, with an error in a change of substrate of 0.80 eV, against a bar of 0.40 and 1.71 for predicting no change", "least_change_taken_as_resolved": "0.8 eV"}}, "failed": {"a barrier's change between two metals on one substrate": "an error of 0.44 eV, against a bar of 0.40 and 0.38 for predicting no change", "work of separation": "an error in a change of 1.04 J/m², against a bar of 0.45 and 0.54 for predicting no change"}}, "known_limit": "Against measurements of liquid metals on crystals with a gap, this method's works of separation did worse than predicting no change. They are those of ideal, clean faces, and can be many times the measured ones, above all on diamond, SiC and nitrides. Our DFT code often warns that a k-mesh, which is shifted off Γ, lacks the crystal's symmetry. For 107 bulk crystals with that warning, the HSE06 gaps were within 0.1 eV of VASP's. Its effect on the slabs is untested.", "warnings": ["Spin–orbit coupling may close or invert Cu₂CdGeTe₄'s gap, which these edges don't allow for, so they may be out by a few tenths of an eV.", "Nothing tests how far the two crystals would react in time, or whether this interface could be grown. Other faces, endings or oxygen contents can give very different values."], "caution": "Some of these results are doubtful; see the notes after them.", "substrate": {"formula": "Cu2CdGeTe4", "space_group": "I-42m", "lattice_lengths_A": [6.153, 6.153, 11.938], "face": "(110)", "cells_in_the_ending": 1, "outer_planes_before_relaxing": "CuTe, CdGeTe₂ at 2.2 Å (the cut goes through a plane of Cu₂Te₂, and leaves it partly filled, with CuTe)", "on_the_relaxed_bare_face": "each element's outermost atom lies at a depth of 0.0 Å for Te, 0.8 Å for Cu, 2.2 Å for Ge and 2.8 Å for Cd", "hse06_gap_eV": 0.53, "r2scan_rvv10_gap_without_spin_orbit_coupling_eV": 0.16, "spin_orbit_coupling_included": true, "bare_ionisation_energy_eV": 5.18, "bare_electron_affinity_eV": 4.65}, "film": {"formula": "SiTe2", "space_group": "P-3m1", "lattice_lengths_A": [3.786, 3.786, 6.783], "face": "(10-10)", "cells_in_the_ending": 1, "outer_planes_before_relaxing": "Te, Si at 1.1 Å, Te at 2.2 Å", "on_the_relaxed_bare_face": "each element's outermost atom lies at a depth of 0.0 Å for Te and 1.5 Å for Si", "note": "The lattice lengths are the unstrained crystal's, and the bare levels the strained film's.", "bare_work_function_eV": 4.64}, "fit": "4 cells of SiTe₂(10-10) on 2 of Cu₂CdGeTe₄(110), with [1-210] along [1-11], in 103.9 Å² and 144 atoms; the film is strained by +5.0% and −3.7% in the plane and +0.6% along its normal", "values": {"electron_barrier_eV": 0.41, "hole_barrier_eV": 0.11, "work_of_separation_J_per_m2": 0.62, "shortest_distance_across_A": 2.5, "interface_dipole_eV": -0.42}, "standard_errors": {"electron_barrier_eV": 0.2, "hole_barrier_eV": 0.2, "interface_dipole_eV": 0.2}, "definitions": {"electron_barrier_eV": "The substrate's conduction edge less the Fermi level.", "hole_barrier_eV": "The Fermi level less the substrate's valence edge.", "work_of_separation_J_per_m2": "The energy to part the interface into two relaxed slabs, with the film still strained.", "shortest_distance_across_A": "The shortest distance between an atom of the substrate and one of the film.", "interface_dipole_eV": "How far joining raises the film's levels against the substrate's, from where a common vacuum level puts them.", "standard_errors": "Rough allowances for tied endings, a field in a slab, charge in r²SCAN's bands or a semimetal's gap on the k-mesh. They aren't statistical, and leave out the method's own error."}, "search": ["the learned potential PET-MAD, with D3's dispersion, relaxed 32 placings, and has a work of separation of 0.61 J/m² for this one", "Cu₂CdGeTe₄ ends, before relaxing and in one cell of its face, in CuTe, CdGeTe₂ at 2.2 Å (the cut goes through a plane of Cu₂Te₂, and leaves it partly filled, with CuTe)", "SiTe₂ ends, before relaxing and in one cell of its face, in Te, Si at 1.1 Å, Te at 2.2 Å"], "other_endings": [], "bonding": "shortest distance across 2.50 Å (Te–Cu, the film's atom first); contacts within 1.17 times their covalent radii and 0.7 Å of both atoms' shortest: Te–Cu 2.9 per nm² at 2.50–2.75 Å, Si–Te 1.0 per nm² at 2.55 Å, Si–Cu 1.0 per nm² at 2.76 Å, Te–Cd 1.9 per nm² at 2.87–3.07 Å", "structure": {"cell_A": [[7.386, 0.0, 0.0], [2.864, 14.063, 0.0], [0.0, 0.0, 53.76]], "symbols": "Cu Te Cd Ge Te Te Te Cu Cu Te Cd Ge Te Te Te Cu Cu Te Cd Ge Te Te Te Cu Cu Te Cd Ge Te Te Te Cu Cu Te Cd Ge Te Te Te Cu Cu Te Cd Ge Te Te Te Cu Cu Te Cd Ge Te Te Te Cu Cu Te Cd Ge Te Te Te Cu Cu Te Cd Ge Te Te Te Cu Cu Te Cd Ge Te Te Te Cu Cu Te Cd Ge Te Te Te Cu Cu Te Cd Ge Te Te Te Cu Te Si Te Te Si Te Te Si Te Te Si Te Te Si Te Te Si Te Te Si Te Te Si Te Te Si Te Te Si Te Te Si Te Te Si Te Te Si Te Te Si Te Te Si Te Te Si Te", "substrate_atoms": 96, "positions_from_the_learned_potential_A": [[2.07, 7.64, 7.75], [6.55, 1.07, 6.94], [3.1, 3.44, 9.78], [5.1, 7.03, 9.11], [2.54, 0.74, 9.37], [5.49, 4.44, 8.9], [6.14, 0.99, 11.24], [6.12, 3.59, 11.25], [1.56, 7.01, 11.46], [1.21, 4.49, 11.53], [5.13, 7.03, 13.56], [2.56, 3.52, 13.56], [5.1, 4.21, 13.56], [2.68, 0.89, 13.56], [1.23, 4.48, 15.61], [1.43, 7.03, 15.74], [6.26, 3.52, 15.74], [6.06, 0.97, 15.86], [2.56, 3.52, 17.91], [5.13, 7.03, 17.91], [2.54, 0.69, 17.91], [5.25, 4.41, 17.91], [6.06, 0.97, 19.96], [6.26, 3.52, 20.09], [1.43, 7.03, 20.09], [1.23, 4.48, 20.21], [5.13, 7.03, 22.26], [2.56, 3.52, 22.26], [5.1, 4.21, 22.26], [2.68, 0.89, 22.26], [1.23, 4.48, 24.31], [1.43, 7.03, 24.44], [6.26, 3.52, 24.44], [6.06, 0.97, 24.56], [2.56, 3.52, 26.61], [5.13, 7.03, 26.61], [2.54, 0.69, 26.61], [5.25, 4.41, 26.61], [6.07, 0.99, 28.68], [6.18, 3.56, 28.86], [8.78, 7.03, 28.85], [1.18, 4.48, 28.8], [7.41, 0.14, 31.07], [2.48, 3.53, 30.86], [5.01, 4.25, 31.04], [2.72, 0.9, 30.86], [1.13, 4.66, 32.75], [6.43, 3.18, 32.93], [4.34, 0.61, 7.75], [4.29, 8.11, 6.94], [8.23, 10.47, 9.78], [10.23, 14.06, 9.11], [7.66, 7.77, 9.37], [3.23, 11.47, 8.9], [3.88, 8.02, 11.24], [3.86, 10.62, 11.25], [6.68, 14.05, 11.46], [6.34, 11.52, 11.53], [2.86, 14.06, 13.56], [7.69, 10.55, 13.56], [2.84, 11.24, 13.56], [7.81, 7.92, 13.56], [6.36, 11.52, 15.61], [6.56, 14.06, 15.74], [3.99, 10.55, 15.74], [3.8, 8.0, 15.86], [7.69, 10.55, 17.91], [2.86, 14.06, 17.91], [7.66, 7.72, 17.91], [2.98, 11.44, 17.91], [3.8, 8.0, 19.96], [3.99, 10.55, 20.09], [6.56, 14.06, 20.09], [6.36, 11.52, 20.21], [2.86, 14.06, 22.26], [7.69, 10.55, 22.26], [2.84, 11.24, 22.26], [7.81, 7.92, 22.26], [6.36, 11.52, 24.31], [6.56, 14.06, 24.44], [3.99, 10.55, 24.44], [3.8, 8.0, 24.56], [7.69, 10.55, 26.61], [2.86, 14.06, 26.61], [7.66, 7.72, 26.61], [2.98, 11.44, 26.61], [3.8, 7.99, 28.71], [4.0, 10.54, 28.79], [6.6, 14.04, 28.73], [6.38, 11.49, 28.9], [5.23, 7.11, 31.02], [7.78, 10.29, 30.8], [2.8, 11.32, 30.91], [7.97, 7.69, 31.22], [6.39, 11.33, 32.81], [4.26, 9.98, 32.47], [2.79, 10.52, 46.82], [4.64, 9.87, 45.25], [4.39, 0.6, 44.3], [5.25, 11.04, 43.07], [3.56, 9.22, 42.01], [2.09, 0.59, 40.94], [3.46, 10.93, 39.84], [5.34, 9.28, 38.84], [4.0, 0.78, 37.55], [5.45, 11.0, 36.42], [3.66, 9.36, 35.56], [2.29, 1.29, 34.2], [6.48, 10.52, 46.82], [8.33, 9.87, 45.25], [0.7, 0.6, 44.3], [8.94, 11.04, 43.07], [7.25, 9.22, 42.01], [5.78, 0.59, 40.94], [7.16, 10.93, 39.84], [9.04, 9.23, 38.93], [0.22, 0.66, 37.55], [9.38, 11.28, 35.64], [7.27, 10.16, 34.88], [5.91, 0.67, 33.45], [3.2, 3.49, 46.82], [5.06, 2.84, 45.25], [7.67, 7.63, 44.3], [5.66, 4.01, 43.07], [3.97, 2.19, 42.01], [5.37, 7.62, 40.94], [3.88, 3.9, 39.84], [5.79, 2.17, 38.93], [7.16, 7.57, 37.77], [5.91, 3.87, 35.58], [3.67, 2.63, 35.84], [3.71, 7.82, 33.59], [6.9, 3.49, 46.82], [1.36, 2.84, 45.25], [3.98, 7.63, 44.3], [1.97, 4.01, 43.07], [7.67, 2.19, 42.01], [1.67, 7.62, 40.94], [7.57, 3.9, 39.84], [2.05, 2.36, 38.77], [3.48, 7.76, 37.54], [2.05, 4.25, 36.76], [7.38, 1.78, 35.21], [7.52, 7.67, 34.99]], "relaxed_positions_A": [[2.07, 7.64, 7.75], [6.55, 1.07, 6.94], [3.1, 3.44, 9.78], [5.1, 7.03, 9.11], [2.54, 0.74, 9.37], [5.49, 4.44, 8.9], [6.14, 0.99, 11.24], [6.12, 3.59, 11.25], [1.56, 7.01, 11.46], [1.21, 4.49, 11.53], [5.13, 7.03, 13.56], [2.56, 3.52, 13.56], [5.1, 4.21, 13.56], [2.68, 0.89, 13.56], [1.23, 4.48, 15.61], [1.43, 7.03, 15.74], [6.26, 3.52, 15.74], [6.06, 0.97, 15.86], [2.56, 3.52, 17.91], [5.13, 7.03, 17.91], [2.54, 0.69, 17.91], [5.25, 4.41, 17.91], [6.06, 0.97, 19.96], [6.26, 3.52, 20.09], [1.43, 7.03, 20.09], [1.23, 4.48, 20.21], [5.13, 7.03, 22.26], [2.56, 3.52, 22.26], [5.1, 4.21, 22.26], [2.68, 0.89, 22.26], [1.23, 4.48, 24.31], [1.43, 7.03, 24.44], [6.26, 3.52, 24.44], [6.06, 0.97, 24.56], [2.56, 3.52, 26.61], [5.13, 7.03, 26.61], [2.54, 0.69, 26.61], [5.25, 4.41, 26.61], [6.05, 0.99, 28.67], [6.17, 3.56, 28.85], [8.76, 7.01, 28.84], [1.19, 4.46, 28.81], [7.41, 0.13, 31.03], [2.49, 3.52, 30.87], [5.03, 4.25, 31.03], [2.72, 0.89, 30.88], [1.11, 4.6, 32.75], [6.39, 3.19, 32.96], [4.34, 0.61, 7.75], [4.29, 8.11, 6.94], [8.23, 10.47, 9.78], [10.23, 14.06, 9.11], [7.66, 7.77, 9.37], [3.23, 11.47, 8.9], [3.88, 8.02, 11.24], [3.86, 10.62, 11.25], [6.68, 14.05, 11.46], [6.34, 11.52, 11.53], [2.86, 14.06, 13.56], [7.69, 10.55, 13.56], [2.84, 11.24, 13.56], [7.81, 7.92, 13.56], [6.36, 11.52, 15.61], [6.56, 14.06, 15.74], [3.99, 10.55, 15.74], [3.8, 8.0, 15.86], [7.69, 10.55, 17.91], [2.86, 14.06, 17.91], [7.66, 7.72, 17.91], [2.98, 11.44, 17.91], [3.8, 8.0, 19.96], [3.99, 10.55, 20.09], [6.56, 14.06, 20.09], [6.36, 11.52, 20.21], [2.86, 14.06, 22.26], [7.69, 10.55, 22.26], [2.84, 11.24, 22.26], [7.81, 7.92, 22.26], [6.36, 11.52, 24.31], [6.56, 14.06, 24.44], [3.99, 10.55, 24.44], [3.8, 8.0, 24.56], [7.69, 10.55, 26.61], [2.86, 14.06, 26.61], [7.66, 7.72, 26.61], [2.98, 11.44, 26.61], [3.79, 7.96, 28.7], [4.01, 10.51, 28.76], [6.57, 14.04, 28.73], [6.36, 11.49, 28.89], [5.27, 7.1, 30.98], [7.78, 10.31, 30.78], [2.82, 11.32, 30.86], [7.98, 7.72, 31.19], [6.42, 11.31, 32.83], [4.26, 10.04, 32.44], [2.76, 10.54, 46.89], [4.61, 9.89, 45.32], [4.36, 0.62, 44.37], [5.22, 11.07, 43.14], [3.53, 9.24, 42.08], [2.06, 0.61, 41.01], [3.43, 10.96, 39.91], [5.3, 9.32, 38.88], [3.97, 0.77, 37.57], [5.57, 10.99, 36.44], [3.77, 9.33, 35.57], [2.23, 1.28, 34.26], [6.45, 10.54, 46.89], [8.3, 9.89, 45.32], [0.67, 0.62, 44.37], [8.91, 11.07, 43.14], [7.22, 9.24, 42.08], [5.75, 0.61, 41.01], [7.12, 10.96, 39.91], [9.0, 9.25, 38.93], [0.15, 0.72, 37.54], [9.49, 11.25, 35.61], [7.37, 10.12, 34.88], [5.85, 0.67, 33.37], [3.17, 3.51, 46.89], [5.02, 2.86, 45.32], [7.64, 7.65, 44.37], [5.63, 4.03, 43.14], [3.94, 2.21, 42.08], [5.34, 7.65, 41.01], [3.85, 3.92, 39.91], [5.76, 2.19, 38.95], [7.12, 7.56, 37.82], [5.83, 3.88, 35.55], [3.62, 2.63, 35.88], [3.76, 7.86, 33.54], [6.86, 3.51, 46.89], [1.33, 2.86, 45.32], [3.95, 7.65, 44.37], [1.94, 4.03, 43.14], [7.63, 2.21, 42.08], [1.64, 7.65, 41.01], [7.54, 3.92, 39.91], [2.02, 2.38, 38.8], [3.53, 7.76, 37.58], [2.04, 4.29, 36.82], [7.27, 1.77, 35.15], [7.58, 7.62, 35.06]], "largest_force_eV_per_A": 0.035}, "notes_on_the_results": {"warnings": ["Cu₂CdGeTe₄'s bare levels, and so the dipole, are those of its partly filled plane, and may be far from a real surface's. So may the line-up, where the crystals hardly bond.", "The Fermi level has reached r²SCAN's own valence band, whose carriers hold it back, so the barriers are less sure. The edges are read just behind the relaxed atoms.", "The joined cell has rearranged, moving an atom of Te in SiTe₂ by 1.8 Å, and another search could end elsewhere.", "The crystals have begun to react or mix, and the values include that. These atoms have lost at least half of their shortest bonds to their own crystal, and are bonded to the other: 2 Te of SiTe₂ (from Si to Cu).", "In the joined cell, through much of the slab of SiTe₂, some distances between neighbours have changed by about 0.3 Å beyond any strain, so it may no longer have the structure that is named."]}, "run_times": ["structure search with the learned potential PET-MAD and D3 (144 atoms): 329 s on 16 vCPUs (AMD EPYC).", "r²SCAN+rVV10 potentials and edges of a bulk crystal in our DFT code (8 atoms): 7 s on 16 vCPUs (AMD EPYC).", "HSE06 band edges of a bulk crystal in our DFT code (8 atoms): 37 s on 16 vCPUs (AMD EPYC).", "r²SCAN+rVV10 relaxation of a slab in our DFT code, 3 runs (48 to 144 atoms): 129 to 542 s each on 16 vCPUs (Intel Xeon).", "r²SCAN+rVV10 single point of a slab in our DFT code, 3 runs (48 to 144 atoms): 123 to 513 s each on 16 vCPUs (Intel Xeon)."]}